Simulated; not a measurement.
{"series": "Selective deposition: LaCp₃ [tris(cyclopentadienyl)lanthanum] on a layer of SiMe₃(NMe₂) [(dimethylamino)trimethylsilane] on each surface", "what_changes": "the surface", "about": "These values are gathered from the members' own records, and the series may have further members that aren't given here. A pair of members is compared in the methods that have both. The methods disagree on it if two put it in opposite orders, each by more than any stated margin, and it's otherwise too close to tell if one is within that margin. Signs are counted likewise. A percentage is null where the mean size is within the margin. Agreement between methods doesn't show that they're right.", "quantities": [{"quantity": "the whole precursor's adsorption energy on the full layer, in eV", "methods_and_checks": ["Plane-wave PAW DFT on slabs in the DFT code. Learned potentials proposed the structures, r²SCAN+rVV10 converged them, and any other method is a single point on those. Energies have no zero-point terms. Each member has the fastest of its searched reactions, by transition-state theory at 250 °C and 10 Pa, so the sort can change along the series. A product can fall back until its by-product leaves, or until a further step uses it up, which is assumed to take a second. An H atom that splits off an arriving molecule on a metal is assumed not to return. The layer is one packing in a small periodic cell, on an ideal slab, and a missing molecule repeats in every cell. A real layer has a range of gaps, and boundaries and dirt, and can spread aside to make room. A co-reactant can also change it, as by hydrolysing a silane's remaining ligands. So these numbers don't say whether a real film grows. No barrier in a layer has been checked against a measurement. Forty cases on layers were searched again, from another seed and with twice the effort. In r²SCAN+rVV10, 76 bound states moved by 0.06 eV on average (5% of the binding), and three were lower by 0.2 to 0.9 eV. 126 reactions' tops moved by 0.15 eV (13% of their mean distance from the gas's level): 12 were lower by 0.2 to 1.3 eV, and 14 higher by 0.2 to 1.0. So the fastest rate at 250 °C moved over a hundredfold on 17 of 75 faces. Both searches share their potentials and their rules for sites, and can miss the same path. These are calculated steps on ideal slabs, and no forecast of whether or where a film grows, even where the methods agree. A rule that we built on such steps called 22 of 50 published cases of selective deposition rightly (44%), where always saying “no selectivity” gets 25."], "members": [{"member": "amorphous HfO₂ with 6.7 OH per nm²", "r²SCAN+rVV10": -1.13, "rev-vdW-DF2": -0.94, "optB88-vdW": -1.37, "HSE06-D3(BJ)": -1.24, "ωB97M-V": -1.3}, {"member": "bare W(110)", "note": "It binds more strongly beyond a barrier to its entry.", "r²SCAN+rVV10": -0.93, "rev-vdW-DF2": -0.81, "optB88-vdW": -1.07}]}, {"quantity": "the energy of the fastest reaction's top on the full layer, from the reactants, in eV", "methods_and_checks": ["Plane-wave PAW DFT on slabs in the DFT code. Learned potentials proposed the structures, r²SCAN+rVV10 converged them, and any other method is a single point on those. Energies have no zero-point terms. Each member has the fastest of its searched reactions, by transition-state theory at 250 °C and 10 Pa, so the sort can change along the series. A product can fall back until its by-product leaves, or until a further step uses it up, which is assumed to take a second. An H atom that splits off an arriving molecule on a metal is assumed not to return. The layer is one packing in a small periodic cell, on an ideal slab, and a missing molecule repeats in every cell. A real layer has a range of gaps, and boundaries and dirt, and can spread aside to make room. A co-reactant can also change it, as by hydrolysing a silane's remaining ligands. So these numbers don't say whether a real film grows. No barrier in a layer has been checked against a measurement. Forty cases on layers were searched again, from another seed and with twice the effort. In r²SCAN+rVV10, 76 bound states moved by 0.06 eV on average (5% of the binding), and three were lower by 0.2 to 0.9 eV. 126 reactions' tops moved by 0.15 eV (13% of their mean distance from the gas's level): 12 were lower by 0.2 to 1.3 eV, and 14 higher by 0.2 to 1.0. So the fastest rate at 250 °C moved over a hundredfold on 17 of 75 faces. Both searches share their potentials and their rules for sites, and can miss the same path. These are calculated steps on ideal slabs, and no forecast of whether or where a film grows, even where the methods agree. A rule that we built on such steps called 22 of 50 published cases of selective deposition rightly (44%), where always saying “no selectivity” gets 25."], "members": [{"member": "amorphous HfO₂ with 6.7 OH per nm²", "note": "O–H* + LaCp₃ → O–La(C₅H₅)₂* + CpH.", "r²SCAN+rVV10": 1.01, "rev-vdW-DF2": 1.26, "optB88-vdW": 0.74, "HSE06-D3(BJ)": 1.02, "ωB97M-V": 0.89}]}, {"quantity": "the whole precursor's adsorption energy on the layer with one molecule missing, in eV", "methods_and_checks": ["Plane-wave PAW DFT on slabs in the DFT code. Learned potentials proposed the structures, r²SCAN+rVV10 converged them, and any other method is a single point on those. Energies have no zero-point terms. Each member has the fastest of its searched reactions, by transition-state theory at 250 °C and 10 Pa, so the sort can change along the series. A product can fall back until its by-product leaves, or until a further step uses it up, which is assumed to take a second. An H atom that splits off an arriving molecule on a metal is assumed not to return. The layer is one packing in a small periodic cell, on an ideal slab, and a missing molecule repeats in every cell. A real layer has a range of gaps, and boundaries and dirt, and can spread aside to make room. A co-reactant can also change it, as by hydrolysing a silane's remaining ligands. So these numbers don't say whether a real film grows. No barrier in a layer has been checked against a measurement. Forty cases on layers were searched again, from another seed and with twice the effort. In r²SCAN+rVV10, 76 bound states moved by 0.06 eV on average (5% of the binding), and three were lower by 0.2 to 0.9 eV. 126 reactions' tops moved by 0.15 eV (13% of their mean distance from the gas's level): 12 were lower by 0.2 to 1.3 eV, and 14 higher by 0.2 to 1.0. So the fastest rate at 250 °C moved over a hundredfold on 17 of 75 faces. Both searches share their potentials and their rules for sites, and can miss the same path. These are calculated steps on ideal slabs, and no forecast of whether or where a film grows, even where the methods agree. A rule that we built on such steps called 22 of 50 published cases of selective deposition rightly (44%), where always saying “no selectivity” gets 25."], "members": [{"member": "amorphous HfO₂ with 6.7 OH per nm²", "r²SCAN+rVV10": -1.28, "rev-vdW-DF2": -1.09, "optB88-vdW": -1.52, "HSE06-D3(BJ)": -1.51, "ωB97M-V": -1.47}, {"member": "bare W(110)", "r²SCAN+rVV10": -2.57, "rev-vdW-DF2": -2.26, "optB88-vdW": -2.23}]}, {"quantity": "the energy of the fastest reaction's top on the layer with one molecule missing, from the reactants, in eV", "methods_and_checks": ["Plane-wave PAW DFT on slabs in the DFT code. Learned potentials proposed the structures, r²SCAN+rVV10 converged them, and any other method is a single point on those. Energies have no zero-point terms. Each member has the fastest of its searched reactions, by transition-state theory at 250 °C and 10 Pa, so the sort can change along the series. A product can fall back until its by-product leaves, or until a further step uses it up, which is assumed to take a second. An H atom that splits off an arriving molecule on a metal is assumed not to return. The layer is one packing in a small periodic cell, on an ideal slab, and a missing molecule repeats in every cell. A real layer has a range of gaps, and boundaries and dirt, and can spread aside to make room. A co-reactant can also change it, as by hydrolysing a silane's remaining ligands. So these numbers don't say whether a real film grows. No barrier in a layer has been checked against a measurement. Forty cases on layers were searched again, from another seed and with twice the effort. In r²SCAN+rVV10, 76 bound states moved by 0.06 eV on average (5% of the binding), and three were lower by 0.2 to 0.9 eV. 126 reactions' tops moved by 0.15 eV (13% of their mean distance from the gas's level): 12 were lower by 0.2 to 1.3 eV, and 14 higher by 0.2 to 1.0. So the fastest rate at 250 °C moved over a hundredfold on 17 of 75 faces. Both searches share their potentials and their rules for sites, and can miss the same path. These are calculated steps on ideal slabs, and no forecast of whether or where a film grows, even where the methods agree. A rule that we built on such steps called 22 of 50 published cases of selective deposition rightly (44%), where always saying “no selectivity” gets 25."], "members": [{"member": "amorphous HfO₂ with 6.7 OH per nm²", "note": "O–H* + LaCp₃ → O–La(C₅H₅)₂* + CpH.", "r²SCAN+rVV10": -0.19, "rev-vdW-DF2": 0.01, "optB88-vdW": -0.48, "HSE06-D3(BJ)": -0.31, "ωB97M-V": -0.22}, {"member": "bare W(110)", "note": "LaCp₃ → C₁₅H₁₄La* + H*, by C–H scission, where the product has changes beyond this equation (1 C₅H₅ parted from the La).", "r²SCAN+rVV10": -2.14, "rev-vdW-DF2": -1.73, "optB88-vdW": -1.68}]}]}